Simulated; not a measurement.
{"property": "how strain changes a point defect's energies", "host": "hexagonal La2O3", "formula": "La2O3", "defect": "F on a site of O paired with Ge on a site of La", "symbol": "F_O–Ge_La", "method": "Plane-wave PAW DFT, in a supercell of 120 sites with one k-point away from Γ, Gaussian smearing of 0.01 eV and no symmetry, at 0 K and without vibrations, dispersion or spin–orbit coupling. Each charge starts from its own lowest site, structure and spin, which a search of many sites, rebonded shapes and random moves had found in r²SCAN and HSE06, without strain and with an older build. HSE06 relaxed the atoms to 0.005 eV/Å without strain, and to 0.01 at each strain of the series. DD-r²SCAN and r²SCAN each moved the atoms again, without strain. Each method has its own lattice and elastic constants, and its cutoff's middle is 510 eV in HSE06, 570 eV in DD-r²SCAN and 570 eV in r²SCAN. DD-r²SCAN is a dielectric-dependent global hybrid on r²SCAN, whose 22.5% of exact exchange is the inverse of r²SCAN's optical permittivity. Each relaxed cell was searched for lower electronic states. A strained one starts from the unstrained structure and magnetic order, so another form may come lower under strain. Dipoles come from the stress less the perfect supercell's, averaged over the defect's own symmetry. Charged formation energies have Kumagai and Oba's correction, with r²SCAN's static permittivity and its slope in the strain. Their dipoles take the band edge's own slope, in place of the program's estimated offset.", "known_error": "Against measurements, and as a share of their mean size, HSE06 missed the volumes of 12 dopants in Si, Ge, GaAs and diamond by 20% on average, the pressure shifts of 16 levels in Si, Ge, GaAs and InP by 19%, and the traceless dipoles of 6 defects in Si and diamond by 26%, with every clear sign right. Most of those levels' shifts are largely the band's own. No other host was checked, and so no oxide or nitride.", "definitions": "Strain and stress are positive in tension. The conventional cell's a lies along x and its b in the plane of x and y, and tensors are listed as xx, yy, zz, yz, xz and xy. The elastic dipole is minus the formation energy's slope in the strain, with the atoms' chemical potentials fixed. The relaxation volume is that energy's slope in the pressure, where 1 Å³ is 6.24 meV/GPa. It's the crystal's change of volume at a fixed number of sites. An atom's listed neighbours are only its nearest, and may leave out bonds that are over about a tenth longer. A charged defect's values depend on where its electrons go, and have the Fermi level tied to the valence band's top unless they name the conduction band. Where a strain splits either edge, dipoles and slopes take its mean, while the series takes the highest valence state and the lowest conduction one. In this host two valleys of the valence band's top are nearly level, so its slope is a blend of theirs. Under biaxial strain the crystal is a film on the named plane with a free face, and under uniaxial stress a bar along the named direction with free sides, both by linear elasticity. Slopes are for the printed orientation under each equivalent plane or direction. The series takes at each sign the one that lowers the energy most, as if the defect could turn. Each charge is oriented and turned by itself, so the difference of two charges' printed slopes needn't be a level's. The values hold only for the printed form and its copies under the host's symmetry. Any form on an unlike site or along an unlike bond wasn't strained, though it can lie close in energy and have slopes of the other sign.", "notes": ["By the search it can also take the charge -4 and -2, at which it wasn't strained."], "host_crystal": {"space_group": "P-3m1", "a_b_c_Å": {"HSE06": [3.919, 3.919, 6.139], "DD-r²SCAN": [3.923, 3.923, 6.111], "r²SCAN": [3.935, 3.935, 6.127]}, "volume_per_atom_Å3": {"HSE06": 16.33, "DD-r²SCAN": 16.29, "r²SCAN": 16.43}, "bulk_modulus_GPa": {"HSE06": 117, "DD-r²SCAN": 121, "r²SCAN": 116}, "elastic_constants_in_HSE06_GPa": {"C11": 215, "C12": 127, "C13": 83, "C14": 35, "C24": -35, "C33": 138, "C44": 63, "C56": 35, "C66": 44}, "band_gap_eV": {"HSE06": 5.28, "DD-r²SCAN": 6.05, "r²SCAN": 4.23}, "gap_under_pressure_meV_per_GPa": {"HSE06": 5.2, "DD-r²SCAN": 3.0, "r²SCAN": 1.8}, "dipole_to_add_per_unit_charge_for_the_conduction_band_in_HSE06_eV": [3.6, 3.6, -1.3, 0.0, 0.0, 0.0]}, "states": [{"charge": 2, "net_spin_μB": 0, "structure_in_HSE06": {"point_group_within_0.1_Å": "m", "in_words": "One Ge has 4 O at 1.76 to 1.80 Å, and lies 0.76 Å from a site of La, which in the perfect crystal has 7 neighbours at a mean 2.53 Å. One F has 1 La at 2.52 Å, 2 La at 2.68 Å, 2 La at 2.89 Å and 5 O at 2.94 to 3.01 Å, and lies 0.29 Å from a site of O, which in the perfect crystal has 6 neighbours at a mean 2.73 Å. The host's other largest moves are O by 0.58 Å, O by 0.56 Å, O by 0.55 Å and O by 0.39 Å.", "nearest_atoms_Å": ["Ge 0.00 -1.26 -1.17", "F 0.00 1.26 1.18", "O 1.49 -0.37 -0.87", "O 0.00 -3.00 -0.87", "O -1.49 -0.37 -0.87", "O 0.00 -1.27 -2.97", "La 0.00 3.31 2.65", "La -1.97 2.13 -0.43", "La 1.97 2.13 -0.43", "La 2.02 -0.24 2.60", "La -2.02 -0.24 2.60", "O -1.94 2.06 3.24", "O 1.94 2.06 3.24", "O 0.00 3.24 -1.08", "O -2.31 -2.55 1.23"]}, "Bader_charges_and_volumes_in_HSE06": "Ge +2.45 e and 8.5 Å³; F -0.86 e and 13.8 Å³; the perfect host's La +2.13 e and 18.6 Å³; the perfect host's O -1.42 e and 14.8 Å³", "elastic_dipole_eV": {"HSE06": [-4.5, -7.3, 6.3, -1.2, 0.0, 0.0], "DD-r²SCAN": [-6.4, -9.1, 5.3, -1.2, 0.0, 0.0], "r²SCAN": [-6.8, -9.2, 6.1, -1.1, 0.0, 0.0]}, "relaxation_volume_Å3": {"HSE06": 2.2, "DD-r²SCAN": 0.7, "r²SCAN": 1.3}, "relaxation_volume_with_the_Fermi_level_at_the_conduction_band_Å3": {"HSE06": 3.9, "DD-r²SCAN": 1.7, "r²SCAN": 1.9}, "slopes_of_the_formation_energy": {"meV_per_%_of_biaxial_strain": {"(0 0 1)": {"HSE06": 193, "DD-r²SCAN": 221, "r²SCAN": 238}}, "meV_per_%_of_strain_under_uniaxial_stress": {"[1 0 0]": {"HSE06": -1, "DD-r²SCAN": 11, "r²SCAN": 17}, "[1 1 0], [0 1 0]": {"HSE06": 50, "DD-r²SCAN": 58, "r²SCAN": 60}}}}, {"charge": 0, "net_spin_μB": 0, "structure_in_HSE06": {"point_group_within_0.1_Å": "1", "in_words": "One F has 3 La at 2.46 to 2.50 Å and 2 O at 2.80 to 2.81 Å, and lies on a site of O, which in the perfect crystal has 4 neighbours at a mean 2.38 Å. One Ge has 3 O at 1.90 to 2.04 Å, and lies 0.73 Å from a site of La, which in the perfect crystal has 7 neighbours at a mean 2.53 Å. The host's other largest moves are O by 0.95 Å, O by 0.44 Å, O by 0.43 Å and O by 0.42 Å.", "nearest_atoms_Å": ["Ge 1.24 0.72 -0.53", "F -1.24 -0.72 0.53", "O 2.41 -0.38 0.48", "O 0.87 2.28 0.48", "O 2.75 1.60 -1.58", "La -1.20 -3.06 -0.23", "La -3.25 0.48 -0.24", "La -1.36 -0.76 3.02", "O -3.20 0.40 2.18", "O -1.26 -2.96 2.22", "O 0.71 -2.30 -1.76", "O 0.64 0.38 3.19"]}, "Bader_charges_and_volumes_in_HSE06": "F -0.84 e and 15.0 Å³; Ge +1.29 e and 16.7 Å³", "elastic_dipole_eV": {"HSE06": [3.2, 1.3, 4.9, 0.5, 1.7, 0.6], "DD-r²SCAN": [1.8, 0.0, 4.2, 0.6, 1.9, 0.6], "r²SCAN": [1.2, 0.4, 4.1, 0.9, 1.5, 0.8]}, "relaxation_volume_Å3": {"HSE06": 5.3, "DD-r²SCAN": 4.0, "r²SCAN": 4.0}, "slopes_of_the_formation_energy": {"meV_per_%_of_biaxial_strain": {"(0 0 1)": {"HSE06": 14, "DD-r²SCAN": 36, "r²SCAN": 36}}, "meV_per_%_of_strain_under_uniaxial_stress": {"[1 0 0]": {"HSE06": -9, "DD-r²SCAN": -3, "r²SCAN": 7}, "[1 1 0]": {"HSE06": 12, "DD-r²SCAN": 16, "r²SCAN": 7}, "[0 1 0]": {"HSE06": 4, "DD-r²SCAN": 7, "r²SCAN": 7}}}}], "levels": [{"transition": "(+2/0)", "notes": ["These charges' lowest forms are different centres, on unlike sites, along unlike axes or with their parts exchanged. So this level and its shifts hold only if the defect can move from one to the other."], "above_the_valence_band_eV": {"HSE06": 3.37, "DD-r²SCAN": 3.89, "r²SCAN": 2.6}, "growth_of_its_distance_from_the_valence_band_meV_per_GPa": {"HSE06": 10, "DD-r²SCAN": 10, "r²SCAN": 8}, "growth_of_its_distance_from_the_conduction_band_meV_per_GPa": {"HSE06": -4, "DD-r²SCAN": -7, "r²SCAN": -7}}], "agreement_of_the_methods": "Each of the defect's volumes and slopes has 3 methods. Of the 11 that aren't close to zero, they differ on the sign of 2 (the uniaxial slope for the charge +2 on [1 0 0] and the uniaxial slope for the charge 0 on [1 0 0]), and their range is a median 57% of the largest size. They agree on the order of the charges' volumes.", "series_in_HSE06": {"hydrostatic_pressure": {"volume_change_%": [-1.5, 0.0, 1.5], "pressure_GPa": [1.81, 0.0, -1.7], "band_gap_eV": [5.284, 5.28, 5.272], "charge_+2": {"change_in_formation_energy_meV": [22, 0, -39], "the_same_at_the_conduction_band_meV": [31, 0, -54], "mean_distance_from_Ge_to_its_4_nearest_O_Å": [1.77, 1.772, 1.773], "mean_distance_from_F_to_its_3_nearest_La_Å": [2.627, 2.63, 2.633]}, "charge_0": {"change_in_formation_energy_meV": [50, 0, -67], "mean_distance_from_F_to_its_3_nearest_La_Å": [2.467, 2.474, 2.482], "mean_distance_from_Ge_to_its_3_nearest_O_Å": [1.943, 1.943, 1.943]}, "(+2/0)_between_different_centres_above_the_valence_band_eV": [3.381, 3.367, 3.353]}, "biaxial_strain_on_(0 0 1)": {"strain_%": [-2.0, -1.0, 0.0, 1.0, 2.0], "stress_GPa": [-5.24, -2.52, 0.0, 2.3, 4.39], "volume_change_per_unit_strain": 0.79, "band_gap_eV": [5.377, 5.353, 5.28, 5.163, 5.05], "rise_of_the_valence_top_beyond_its_mean_slope_meV": [62, 15, 0, 29, 56], "charge_+2": {"change_in_formation_energy_meV": [-350, -185, 0, 226, 396], "the_same_at_the_conduction_band_meV": [-156, -38, 0, -7, -63], "mean_distance_from_Ge_to_its_4_nearest_O_Å": [1.761, 1.767, 1.772, 1.776, 1.779], "mean_distance_from_F_to_its_3_nearest_La_Å": [2.629, 2.629, 2.63, 2.63, 2.628]}, "charge_0": {"change_in_formation_energy_meV": [-95, -31, 0, -3, -44], "mean_distance_from_F_to_its_3_nearest_La_Å": [2.473, 2.473, 2.474, 2.477, 2.485], "mean_distance_from_Ge_to_its_3_nearest_O_Å": [1.95, 1.946, 1.943, 1.94, 1.935]}, "(+2/0)_between_different_centres_above_the_valence_band_eV": [3.495, 3.444, 3.367, 3.252, 3.147]}, "uniaxial_stress_along_[1 0 0]_unless_another_is_named": {"strain_%": [-1.0, 0.0, 1.0], "stress_GPa": [-0.83, 0.0, 0.81], "volume_change_per_unit_strain": 0.13, "band_gap_eV": [5.257, 5.28, 5.249], "rise_of_the_valence_top_beyond_its_mean_slope_meV": [35, 0, 14], "charge_+2": {"direction": ["[1 1 0]", null, "[1 0 0]"], "change_in_formation_energy_meV": [18, 0, 23], "the_same_at_the_conduction_band_meV": [-27, 0, -38], "mean_distance_from_Ge_to_its_4_nearest_O_Å": [1.771, 1.772, 1.772], "mean_distance_from_F_to_its_3_nearest_La_Å": [2.63, 2.63, 2.632]}, "charge_0": {"direction": ["[1 1 0]", null, "[1 0 0]"], "change_in_formation_energy_meV": [-20, 0, -16], "mean_distance_from_F_to_its_3_nearest_La_Å": [2.474, 2.474, 2.476], "mean_distance_from_Ge_to_its_3_nearest_O_Å": [1.943, 1.943, 1.943]}, "(+2/0)_between_different_centres_above_the_valence_band_eV": [3.348, 3.367, 3.347]}}, "run_times": ["HSE06 relaxation and search for lower states of the perfect supercell, in the DFT code (120 atoms): 48 s on one H200.", "HSE06 relaxation and search for lower states, in the DFT code, 2 runs (120 atoms): 32 to 33 s each on one H100.", "HSE06 relaxations and searches for lower states under strain of the perfect supercell, in the DFT code, 4 runs (120 atoms): 49 to 87 s each on one H200.", "HSE06 relaxations and searches for lower states under strain, in the DFT code, 2 runs (120 atoms): 199 to 203 s each on one H100.", "DD-r²SCAN relaxation and search for lower states of the perfect supercell, in the DFT code (120 atoms): 39 s on one H200.", "DD-r²SCAN relaxation and search for lower states, in the DFT code, 2 runs (120 atoms): 41 to 55 s each on one H100.", "r²SCAN relaxation and search for lower states of the perfect supercell, in the DFT code (120 atoms): 177 s on 8 vCPUs (AMD EPYC).", "r²SCAN relaxation and search for lower states, in the DFT code, 2 runs (120 atoms): 246 to 250 s each on 8 vCPUs (Intel Xeon)."]}